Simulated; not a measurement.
{"material": "C2/c CaAl₄O₇(100) on P-4m2 InGaP₂(001) [zincblende (100)]", "family": "junctions of semiconductors and insulators", "design": {"substrate": "InGaP2", "film": "CaAl4O7", "fit": 1}, "method": "One abrupt interface between two stoichiometric slabs in vacuum, at 0 K, with the film strained to the substrate. Indices are on the axes of each space group's standard setting. Each crystal was relaxed beforehand in r²SCAN+rVV10 in VASP. The learned potential PET-MAD ranked its faces and endings, and with D3 chose the arrangement, and but for magnetic metals and some other magnets set the film's thinning and inner displacements and each slab's far face, which DFT holds as they are. r²SCAN+rVV10 in our DFT code (PAW, 480 eV, dipole correction) relaxed up to 6 Å on each side of the interface, and the same atoms of each slab alone, for up to three pairs of endings. The values are those of the pair with the highest work of separation less the cost of its two cuts, which is the potential's less what the bare slabs gain in DFT. Band edges are those of the unstrained bulk crystals in HSE06, plus any spin–orbit shift from r²SCAN in VASP, lined up by the atoms' potentials in each slab's middle, and followed to the interface along any field there.", "check_against_measurements": {"summary": "The valence offsets were compared with published measurements on 103 pairs, whatever face was measured, and the conduction offsets on 40, many of them derived from measured gaps. They were 0.91 and 0.93 eV off (root mean square). Half of the valence offsets were within 0.38 eV, but 19 missed by over 1 eV, and the worst by 3.9 eV. Sorted afterwards, those with a face that is said to be made neutral by a partly filled plane, or with a warning of a field, did no better than predicting no change, and those with a gap of over 6 eV were about 1.2 eV off. The work and the dipole are unchecked. About a fifth of the library was added after this comparison: most of its magnets, ordered alloys and semimetals, every crystal of over 24 atoms, and those with Pr, Nd or a noble gas.", "properties": {"valence offset": {"bar": "missed, with a mean error in a change of 0.92 eV, against a bar of 0.35 and 1.76 for predicting no change", "least_change_taken_as_resolved": "0.95 eV"}, "conduction offset": {"bar": "missed, with a mean error in a change of 0.70 eV, against a bar of 0.35 and 1.42 for predicting no change", "least_change_taken_as_resolved": "0.95 eV"}}}, "warnings": ["Under this face, InGaP₂'s ordered cell has planes with unlike shares of In and Ga, where a random alloy's are alike. So its bare levels and the values belong to this ordering and ending, and needn't be the alloy's.", "InGaP₂ is a small ordered cell, which stands for a crystal whose mixed atoms are usually disordered. Its gap and band edges may differ from a random one's by a few tenths of an eV.", "Nothing tests how far the two crystals would react in time, or whether this interface could be grown. Other faces, endings or oxygen contents can give very different values."], "caution": "Some of these results are doubtful; see the notes after them.", "substrate": {"formula": "InGaP2", "space_group": "P-4m2", "lattice_lengths_A": [3.985, 3.985, 5.709], "face": "(001)", "cells_in_the_ending": 2, "outer_planes_before_relaxing": "In, P₂ at 1.5 Å, Ga₂ at 2.9 Å", "on_the_relaxed_bare_face": "each element's outermost atom lies at a depth of 0.0 Å for In, 0.3 Å for P and 1.7 Å for Ga", "hse06_gap_eV": 1.78, "r2scan_rvv10_gap_without_spin_orbit_coupling_eV": 1.39, "spin_orbit_coupling_included": true, "bare_ionisation_energy_eV": 4.91, "bare_electron_affinity_eV": 3.13}, "film": {"formula": "CaAl4O7", "space_group": "C2/c", "lattice_lengths_A": [12.825, 8.862, 5.441], "face": "(100)", "cells_in_the_ending": 1, "outer_planes_before_relaxing": "CaO, Al₂O₄ at 1.4 Å, Al₂ at 2.0 Å, O₂ at 2.4 Å (the cut goes through a plane of Ca₂O₂, and leaves it partly filled, with CaO)", "on_the_relaxed_bare_face": "each element's outermost atom lies at a depth of 0.0 Å for O, 0.4 Å for Ca and 1.1 Å for Al", "note": "The lattice lengths are the unstrained crystal's, and the bare levels the strained film's.", "hse06_gap_eV": 5.88, "r2scan_rvv10_gap_without_spin_orbit_coupling_eV": 4.73, "spin_orbit_coupling_included": false, "bare_ionisation_energy_eV": 6.79, "bare_electron_affinity_eV": 0.91}, "fit": "2 cells of CaAl₄O₇(100) on 6 of InGaP₂(001), with [001] along [110], in 95.3 Å² and 240 atoms; the film is strained by +3.6% and −4.6% in the plane and +0.7% along its normal", "values": {"valence_offset_eV": -3.04, "conduction_offset_eV": 1.06, "work_of_separation_J_per_m2": 0.83, "shortest_distance_across_A": 2.11, "interface_dipole_eV": -1.15, "alignment": "straddling (type I), with the lower conduction edge in InGaP₂ and the higher valence edge in InGaP₂"}, "standard_errors": {"work_of_separation_J_per_m2": 0.04, "valence_offset_eV": 0.11, "conduction_offset_eV": 0.11, "interface_dipole_eV": 0.11, "shortest_distance_across_A": 0.13}, "definitions": {"valence_offset_eV": "The film's valence edge less the substrate's.", "conduction_offset_eV": "The film's conduction edge less the substrate's.", "work_of_separation_J_per_m2": "The energy to part the interface into two relaxed slabs, with the film still strained.", "shortest_distance_across_A": "The shortest distance between an atom of the substrate and one of the film.", "interface_dipole_eV": "How far joining raises the film's levels against the substrate's, from where a common vacuum level puts them.", "standard_errors": "Rough allowances for tied endings, a field in a slab, charge in r²SCAN's bands or a semimetal's gap on the k-mesh. They aren't statistical, and leave out the method's own error."}, "search": ["the learned potential PET-MAD, with D3's dispersion, relaxed 32 placings of 2 pairs of endings, and has a work of separation of 0.86 J/m² for this one", "InGaP₂(001) is made neutral by a partly filled outer plane, and ends, before relaxing and in 2 cells of its face, in In, P₂ at 1.5 Å, Ga₂ at 2.9 Å", "CaAl₄O₇ ends, before relaxing and in one cell of its face, in CaO, Al₂O₄ at 1.4 Å, Al₂ at 2.0 Å, O₂ at 2.4 Å (the cut goes through a plane of Ca₂O₂, and leaves it partly filled, with CaO)", "InGaP₂'s indices are on its ordered cell's axes, and its (001) is the (100) face of its parent zincblende"], "other_endings": ["in the same DFT with InGaP₂ ending in Ga, P₂ at 1.3 Å, In₂ at 2.9 Å, which ranks 0.01 J/m² behind: valence offset −2.82 eV, conduction offset +1.28 eV, dipole −1.36 eV and work of separation 0.75 J/m², with a bare ionisation energy of 5.34 eV for InGaP₂ and O–Ga nearest across (its joined cell's furthest atom, of O, moved 2.37 Å; less sure, for a rearranged joined cell)", "another pair of endings ties with the first, in this ranking or in the potential's alone, so its values could have come first"], "bonding": "shortest distance across 2.11 Å (O–In, the film's atom first); contacts within 1.17 times their covalent radii and 0.7 Å of both atoms' shortest: O–In 3.1 per nm² at 2.11–2.26 Å, Ca–P 4.2 per nm² at 2.74–3.21 Å", "structure": {"cell_A": [[3.985, 3.985, 0.0], [-11.954, 11.954, 0.0], [0.0, 0.0, 53.76]], "symbols": "In P P Ga Ga P P In In P P Ga Ga P P In In P P Ga Ga P P In In P P Ga Ga P P In In P P Ga Ga P P In In P P Ga Ga P P In In P P Ga Ga P P In In P P Ga Ga P P In In P P Ga Ga P P In In P P Ga Ga P P In In P P Ga Ga P P In In P P Ga Ga P P In Ca O O O O O Al Al Al Al O O O O Al Al Al Al O O O O Ca Ca O O O O O O Al Al Al Al O O O O Al Al Al Al O O O O Ca Ca O O O O O O Al Al Al Al O O O O Al Al Al Al O O O O Ca O Ca O O O O O Al Al Al Al O O O O Al Al Al Al O O O O Ca Ca O O O O O O Al Al Al Al O O O O Al Al Al Al O O O O Ca Ca O O O O O O Al Al Al Al O O O O Al Al Al Al O O O O Ca O", "substrate_atoms": 96, "positions_from_the_learned_potential_A": [[-0.01, 0.01, 6.72], [-0.0, 5.62, 7.06], [-0.0, 2.36, 7.06], [-2.0, 5.98, 8.45], [1.99, 5.98, 8.45], [2.01, 3.98, 9.78], [-2.01, 3.98, 9.78], [0.0, 0.0, 11.33], [-0.0, 3.98, 11.33], [0.0, 5.98, 12.88], [-0.0, 1.99, 12.88], [-1.99, 5.98, 14.19], [1.99, 5.98, 14.19], [1.99, 3.98, 15.49], [-1.99, 3.98, 15.49], [0.0, 0.0, 17.04], [-0.0, 3.98, 17.04], [0.0, 5.98, 18.59], [-0.0, 1.99, 18.59], [-1.99, 5.98, 19.9], [1.99, 5.98, 19.9], [1.99, 3.98, 21.2], [-1.99, 3.98, 21.2], [0.0, 0.0, 22.75], [-0.0, 3.98, 22.75], [0.01, 5.95, 24.29], [0.01, 2.01, 24.35], [-2.01, 5.97, 25.54], [1.96, 5.96, 25.65], [2.28, 3.97, 27.1], [-2.38, 4.03, 26.92], [-0.1, 3.79, 27.6], [-3.99, 3.99, 6.72], [-3.99, 9.61, 7.06], [-3.99, 6.35, 7.06], [-5.98, 9.96, 8.45], [-2.0, 9.96, 8.45], [-1.98, 7.97, 9.78], [-5.99, 7.97, 9.78], [-0.0, 7.97, 11.33], [-3.98, 7.97, 11.33], [-3.98, 9.96, 12.88], [-3.98, 5.98, 12.88], [-5.98, 9.96, 14.19], [-5.98, 5.98, 14.19], [-1.99, 7.97, 15.49], [-5.98, 7.97, 15.49], [-0.0, 7.97, 17.04], [-3.98, 7.97, 17.04], [-3.98, 9.96, 18.59], [-3.98, 5.98, 18.59], [-5.98, 9.96, 19.9], [-5.98, 5.98, 19.9], [-1.99, 7.97, 21.2], [-5.98, 7.97, 21.2], [-0.0, 7.97, 22.75], [-3.98, 7.97, 22.75], [-4.02, 9.96, 24.29], [-3.98, 6.01, 24.24], [-6.04, 9.98, 25.63], [-5.96, 6.08, 25.54], [-1.72, 7.99, 26.77], [-6.24, 7.96, 27.05], [-3.93, 8.58, 27.57], [-7.97, 7.98, 6.72], [-7.97, 13.59, 7.06], [-7.97, 10.33, 7.06], [1.99, 1.99, 8.45], [-5.98, 13.95, 8.45], [-5.96, 11.95, 9.78], [-9.98, 11.95, 9.78], [-3.98, 11.95, 11.33], [-7.97, 11.95, 11.33], [-7.97, 13.95, 12.88], [-7.97, 9.96, 12.88], [1.99, 1.99, 14.19], [-5.98, 13.95, 14.19], [-5.98, 11.95, 15.49], [-9.96, 11.95, 15.49], [-3.98, 11.95, 17.04], [-7.97, 11.95, 17.04], [-7.97, 13.95, 18.59], [-7.97, 9.96, 18.59], [1.99, 1.99, 19.9], [-5.98, 13.95, 19.9], [-5.98, 11.95, 21.2], [-9.96, 11.95, 21.2], [-3.98, 11.95, 22.75], [-7.97, 11.95, 22.75], [-7.98, 13.94, 24.29], [-8.0, 9.95, 24.29], [-9.9, 13.93, 25.66], [-6.01, 13.81, 25.61], [-5.65, 11.9, 27.02], [-10.09, 11.87, 26.87], [-7.88, 11.59, 27.97], [-3.35, 8.08, 46.65], [-2.48, 6.01, 47.04], [-3.16, 10.16, 45.9], [-5.5, 8.77, 46.13], [-4.39, 6.54, 45.36], [-5.45, 11.7, 46.19], [-3.51, 5.14, 45.78], [-7.06, 12.11, 45.95], [-5.95, 7.29, 45.34], [-4.87, 10.27, 45.48], [-0.87, 7.88, 45.31], [-7.96, 10.96, 44.87], [-6.38, 7.52, 43.64], [-4.97, 10.11, 43.66], [-1.15, 8.15, 43.43], [-8.06, 11.09, 43.13], [-3.4, 10.28, 42.79], [-6.01, 8.98, 42.71], [-2.69, 8.72, 42.9], [-7.51, 9.7, 42.34], [-3.8, 5.11, 42.75], [-7.15, 12.52, 42.7], [-5.24, 12.71, 41.24], [-3.52, 7.0, 41.24], [-3.6, 11.07, 41.24], [-5.16, 8.64, 41.24], [-8.96, 10.59, 39.79], [-1.65, 7.26, 39.79], [-6.08, 11.07, 39.78], [-5.16, 6.15, 39.78], [-5.38, 9.51, 39.74], [-6.72, 6.86, 39.74], [-7.62, 11.57, 39.2], [-0.67, 8.6, 39.2], [-6.53, 8.41, 38.87], [-3.83, 9.69, 38.87], [-7.85, 11.65, 37.43], [-0.59, 8.38, 37.43], [-6.76, 8.49, 37.09], [-3.75, 9.47, 37.09], [-9.0, 10.55, 36.55], [-1.69, 7.23, 36.55], [-8.3, 9.0, 36.51], [-3.24, 7.93, 36.51], [-5.43, 9.47, 36.51], [-6.76, 6.82, 36.51], [-4.89, 7.09, 35.06], [-5.16, 11.33, 35.05], [-3.25, 5.44, 35.05], [-6.81, 12.98, 35.05], [-4.66, 8.86, 33.6], [-7.29, 7.59, 33.65], [-1.76, 9.38, 33.68], [-6.79, 10.43, 33.5], [-1.07, 7.82, 33.55], [-8.32, 11.18, 33.56], [-3.3, 9.88, 33.16], [-6.31, 8.86, 32.93], [-2.19, 6.73, 32.59], [-9.44, 10.13, 32.6], [-3.53, 9.96, 31.44], [-6.16, 8.49, 31.1], [-2.36, 6.79, 30.78], [-9.4, 9.86, 30.81], [-4.54, 8.9, 30.45], [-3.49, 11.36, 30.3], [-3.87, 7.37, 30.01], [-4.85, 12.33, 30.38], [-1.13, 7.96, 30.35], [-8.49, 11.24, 30.08], [-4.36, 5.44, 28.81], [-4.04, 10.01, 29.12], [-9.33, 14.06, 46.65], [-8.46, 11.99, 47.04], [2.81, 4.18, 45.9], [0.47, 2.8, 46.13], [-10.36, 12.52, 45.36], [0.52, 5.72, 46.19], [-9.49, 11.11, 45.78], [-1.08, 6.14, 45.95], [0.03, 1.31, 45.34], [1.1, 4.29, 45.48], [-6.85, 13.86, 45.31], [-1.98, 4.99, 44.87], [-0.4, 1.54, 43.64], [1.0, 4.14, 43.66], [-7.12, 14.13, 43.43], [-2.08, 5.12, 43.13], [2.58, 4.31, 42.79], [-0.04, 3.0, 42.71], [-8.66, 14.7, 42.9], [-1.53, 3.72, 42.34], [-9.78, 11.08, 42.75], [-1.17, 6.55, 42.7], [0.74, 6.74, 41.24], [-9.5, 12.97, 41.24], [2.38, 5.09, 41.24], [0.81, 2.67, 41.24], [-2.98, 4.61, 39.79], [-7.63, 13.24, 39.79], [-0.11, 5.09, 39.78], [-11.14, 12.13, 39.78], [0.59, 3.53, 39.74], [-0.74, 0.88, 39.74], [-1.64, 5.59, 39.2], [-6.64, 14.58, 39.2], [-0.56, 2.44, 38.87], [2.15, 3.71, 38.87], [-1.87, 5.67, 37.43], [-6.57, 14.36, 37.43], [-0.79, 2.51, 37.09], [2.22, 3.49, 37.09], [-3.02, 4.58, 36.55], [-7.66, 13.21, 36.55], [-2.32, 3.02, 36.51], [-9.22, 13.91, 36.51], [0.55, 3.5, 36.51], [-0.78, 0.84, 36.51], [1.09, 1.11, 35.06], [0.82, 5.36, 35.05], [-9.22, 11.42, 35.05], [-0.83, 7.0, 35.05], [1.4, 3.04, 33.57], [-1.27, 1.64, 33.6], [-7.7, 15.41, 33.49], [-0.87, 4.54, 33.77], [-6.98, 13.85, 33.53], [-2.42, 5.23, 33.56], [2.73, 4.0, 32.93], [-0.32, 3.05, 33.18], [-8.07, 12.71, 32.65], [-3.48, 4.02, 32.71], [2.53, 4.16, 31.02], [-0.29, 3.0, 31.45], [-8.35, 12.83, 30.9], [-3.47, 3.81, 30.95], [1.2, 2.95, 30.48], [-1.34, 1.96, 30.44], [-9.95, 13.4, 30.59], [1.01, 6.27, 30.35], [-7.12, 13.92, 30.3], [-2.56, 5.13, 30.27], [-11.3, 11.95, 29.35], [-0.05, 2.27, 29.2]], "relaxed_positions_A": [[-0.01, 0.01, 6.72], [-0.0, 5.62, 7.06], [-0.0, 2.36, 7.06], [-2.0, 5.98, 8.45], [1.99, 5.98, 8.45], [2.01, 3.98, 9.78], [-2.01, 3.98, 9.78], [0.0, 0.0, 11.33], [0.0, 3.98, 11.33], [0.0, 5.98, 12.88], [0.0, 1.99, 12.88], [-1.99, 5.98, 14.19], [1.99, 5.98, 14.19], [1.99, 3.98, 15.49], [-1.99, 3.98, 15.49], [0.0, 0.0, 17.04], [0.0, 3.98, 17.04], [0.0, 5.98, 18.59], [0.0, 1.99, 18.59], [-1.99, 5.98, 19.9], [1.99, 5.98, 19.9], [1.99, 3.98, 21.2], [-1.99, 3.98, 21.2], [0.0, 0.0, 22.75], [0.0, 3.98, 22.75], [0.03, 5.95, 24.3], [0.01, 2.0, 24.36], [-2.0, 5.96, 25.54], [1.98, 5.96, 25.67], [2.28, 3.98, 27.14], [-2.37, 4.04, 26.92], [-0.1, 3.84, 27.66], [-3.99, 3.99, 6.72], [-3.99, 9.61, 7.06], [-3.99, 6.35, 7.06], [-5.98, 9.96, 8.45], [-2.0, 9.96, 8.45], [-1.98, 7.97, 9.78], [-5.99, 7.97, 9.78], [0.0, 7.97, 11.33], [-3.98, 7.97, 11.33], [-3.98, 9.96, 12.88], [-3.98, 5.98, 12.88], [-5.98, 9.96, 14.19], [-5.98, 5.98, 14.19], [-1.99, 7.97, 15.49], [-5.98, 7.97, 15.49], [0.0, 7.97, 17.04], [-3.98, 7.97, 17.04], [-3.98, 9.96, 18.59], [-3.98, 5.98, 18.59], [-5.98, 9.96, 19.9], [-5.98, 5.98, 19.9], [-1.99, 7.97, 21.2], [-5.98, 7.97, 21.2], [0.0, 7.97, 22.75], [-3.98, 7.97, 22.75], [-4.01, 9.96, 24.3], [-3.98, 6.01, 24.25], [-6.02, 9.98, 25.64], [-5.95, 6.06, 25.56], [-1.71, 7.98, 26.79], [-6.22, 7.96, 27.09], [-3.91, 8.6, 27.58], [-7.97, 7.98, 6.72], [-7.97, 13.59, 7.06], [-7.97, 10.33, 7.06], [1.99, 1.99, 8.45], [-5.98, 13.95, 8.45], [-5.96, 11.95, 9.78], [-9.98, 11.95, 9.78], [-3.98, 11.95, 11.33], [-7.97, 11.95, 11.33], [-7.97, 13.95, 12.88], [-7.97, 9.96, 12.88], [1.99, 1.99, 14.19], [-5.98, 13.95, 14.19], [-5.98, 11.95, 15.49], [-9.96, 11.95, 15.49], [-3.98, 11.95, 17.04], [-7.97, 11.95, 17.04], [-7.97, 13.95, 18.59], [-7.97, 9.96, 18.59], [1.99, 1.99, 19.9], [-5.98, 13.95, 19.9], [-5.98, 11.95, 21.2], [-9.96, 11.95, 21.2], [-3.98, 11.95, 22.75], [-7.97, 11.95, 22.75], [-7.97, 13.94, 24.29], [-7.98, 9.95, 24.29], [-9.9, 13.94, 25.67], [-5.99, 13.82, 25.61], [-5.63, 11.92, 27.03], [-10.06, 11.87, 26.87], [-7.86, 11.61, 27.97], [-3.36, 8.08, 46.65], [-2.49, 6.01, 47.04], [-3.17, 10.16, 45.9], [-5.51, 8.77, 46.13], [-4.39, 6.54, 45.36], [-5.46, 11.7, 46.19], [-3.52, 5.13, 45.78], [-7.07, 12.11, 45.95], [-5.95, 7.28, 45.34], [-4.88, 10.26, 45.49], [-0.88, 7.88, 45.31], [-7.97, 10.96, 44.87], [-6.39, 7.52, 43.64], [-4.98, 10.11, 43.66], [-1.16, 8.15, 43.43], [-8.06, 11.09, 43.13], [-3.41, 10.28, 42.79], [-6.02, 8.97, 42.71], [-2.7, 8.72, 42.9], [-7.52, 9.69, 42.34], [-3.81, 5.1, 42.75], [-7.16, 12.52, 42.7], [-5.25, 12.71, 41.24], [-3.53, 6.99, 41.24], [-3.61, 11.06, 41.24], [-5.17, 8.64, 41.24], [-8.97, 10.58, 39.79], [-1.66, 7.26, 39.79], [-6.09, 11.06, 39.78], [-5.17, 6.15, 39.78], [-5.39, 9.51, 39.74], [-6.73, 6.85, 39.74], [-7.63, 11.57, 39.2], [-0.68, 8.6, 39.21], [-6.54, 8.41, 38.87], [-3.83, 9.69, 38.87], [-7.86, 11.64, 37.43], [-0.6, 8.38, 37.43], [-6.77, 8.49, 37.09], [-3.76, 9.46, 37.09], [-9.01, 10.55, 36.55], [-1.69, 7.23, 36.56], [-8.31, 9.0, 36.51], [-3.25, 7.93, 36.52], [-5.43, 9.47, 36.51], [-6.77, 6.82, 36.51], [-4.9, 7.08, 35.06], [-5.17, 11.33, 35.06], [-3.25, 5.44, 35.05], [-6.81, 12.98, 35.06], [-4.67, 8.87, 33.62], [-7.29, 7.59, 33.66], [-1.76, 9.37, 33.7], [-6.8, 10.42, 33.52], [-1.08, 7.82, 33.55], [-8.34, 11.18, 33.55], [-3.3, 9.88, 33.16], [-6.31, 8.87, 32.93], [-2.2, 6.73, 32.6], [-9.47, 10.13, 32.61], [-3.53, 9.95, 31.45], [-6.15, 8.48, 31.11], [-2.36, 6.79, 30.77], [-9.41, 9.85, 30.82], [-4.54, 8.9, 30.44], [-3.49, 11.34, 30.31], [-3.86, 7.37, 29.99], [-4.85, 12.31, 30.45], [-1.13, 7.97, 30.36], [-8.5, 11.22, 30.11], [-4.34, 5.43, 28.79], [-4.04, 10.02, 29.12], [-9.34, 14.06, 46.65], [-8.47, 11.98, 47.04], [2.81, 4.18, 45.9], [0.46, 2.79, 46.13], [-10.37, 12.52, 45.36], [0.51, 5.72, 46.19], [-9.5, 11.11, 45.78], [-1.09, 6.13, 45.95], [0.02, 1.31, 45.34], [1.09, 4.29, 45.49], [-6.86, 13.85, 45.31], [-1.99, 4.98, 44.87], [-0.41, 1.54, 43.64], [0.99, 4.13, 43.66], [-7.13, 14.13, 43.43], [-2.09, 5.11, 43.13], [2.57, 4.3, 42.79], [-0.05, 3.0, 42.71], [-8.67, 14.7, 42.9], [-1.54, 3.72, 42.34], [-9.79, 11.08, 42.75], [-1.18, 6.54, 42.7], [0.73, 6.73, 41.24], [-9.5, 12.97, 41.24], [2.37, 5.09, 41.24], [0.8, 2.66, 41.24], [-2.99, 4.61, 39.79], [-7.63, 13.24, 39.79], [-0.12, 5.09, 39.78], [-11.15, 12.13, 39.78], [0.59, 3.53, 39.74], [-0.75, 0.88, 39.74], [-1.65, 5.59, 39.2], [-6.65, 14.58, 39.21], [-0.57, 2.43, 38.87], [2.14, 3.71, 38.87], [-1.88, 5.67, 37.43], [-6.58, 14.35, 37.43], [-0.79, 2.51, 37.09], [2.21, 3.49, 37.09], [-3.03, 4.57, 36.55], [-7.67, 13.2, 36.56], [-2.33, 3.02, 36.51], [-9.23, 13.9, 36.52], [0.54, 3.49, 36.51], [-0.79, 0.84, 36.51], [1.08, 1.11, 35.06], [0.81, 5.35, 35.06], [-9.23, 11.41, 35.05], [-0.84, 7.0, 35.06], [1.38, 3.04, 33.59], [-1.28, 1.63, 33.62], [-7.72, 15.4, 33.52], [-0.88, 4.54, 33.77], [-6.99, 13.84, 33.54], [-2.43, 5.22, 33.55], [2.71, 3.99, 32.94], [-0.34, 3.04, 33.18], [-8.08, 12.7, 32.65], [-3.49, 4.02, 32.71], [2.5, 4.15, 31.04], [-0.31, 2.96, 31.45], [-8.36, 12.81, 30.9], [-3.47, 3.8, 30.94], [1.18, 2.93, 30.48], [-1.35, 1.93, 30.43], [-9.96, 13.38, 30.58], [1.0, 6.26, 30.34], [-7.13, 13.9, 30.3], [-2.56, 5.13, 30.28], [-11.3, 11.93, 29.32], [-0.05, 2.26, 29.19]], "largest_force_eV_per_A": 0.065}, "notes_on_the_results": {"warnings": ["InGaP₂'s bare levels, and so the dipole, are those of its partly filled plane, and may be far from a real surface's. So may the line-up, where the crystals hardly bond.", "CaAl₄O₇'s bare levels, and so the dipole, are those of its partly filled plane, and may be far from a real surface's. So may the line-up, where the crystals hardly bond.", "The joined cell has rearranged, moving an atom of O in CaAl₄O₇ by 2.1 Å, and another search could end elsewhere."]}, "run_times": ["structure search with the learned potential PET-MAD and D3 (240 atoms): 799 s on 16 vCPUs (AMD EPYC).", "r²SCAN+rVV10 potentials and edges of a bulk crystal in our DFT code, 2 runs (4 to 24 atoms): 5 s each on 16 vCPUs (AMD EPYC).", "HSE06 band edges of a bulk crystal in our DFT code, 2 runs (4 to 24 atoms): 8 to 12 s each on 16 vCPUs (AMD EPYC).", "r²SCAN+rVV10 relaxation of a slab in our DFT code, 5 runs (96 to 240 atoms): 61 to 1,070 s each on 16 vCPUs (AMD EPYC, Intel Xeon).", "r²SCAN+rVV10 single point of a slab in our DFT code, 5 runs (96 to 240 atoms): 64 to 293 s each on 16 vCPUs (AMD EPYC, Intel Xeon)."]}